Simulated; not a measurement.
{"formula": "La3PdGa5O14", "space_group": "P321", "property": "orbital make-up of the electronic states", "method": {"name": "r²SCAN, with Löwdin's projections of the states", "program": "our DFT code", "known_error": "In our tests on 61 crystals, our DFT code and VASP agreed within 0.05 eV on a centre and 1 point on a share nine times in ten, but another choice of orbitals often changes a share by 10 to 60% of itself, and typically moves a centre by 0.1 eV, or by 0.3 for an early metal's d and 0.7 for a metal's p."}, "notes": ["Our DFT code projects the states on free atoms' orbitals, made orthogonal by Löwdin's method, and our own script averages over energy, so counts and shares are approximate.", "A shell's centre is the mean energy of the middle 80% of its filled states, over all its element's atoms, and its marks are the means around their 10% and 90% points. Its count includes its share of the bonds, so a formally empty shell has one too.", "What a shell has below the lowest energy that is counted, as in the 2s bands of N, O and F, is left out, so its count can be short.", "Energies are from the valence-band top, and states are counted down to −12 eV, or −17 for Ga 4s. A shell may have gaps between its marks, so its centre is a mean and needn't be a level. Weight in a distant band can pull a mark far out, and the centre too.", "The shares of the highest filled and the lowest empty state are means over any states that are degenerate with them. Those within 0.3 eV can differ, since a flatter band nearby can outweigh that state.", "The rest of the states lies in shells that aren't named, such as most elements' outer s, or in no orbital, as between the atoms. Most metals' empty p shells aren't projected on, so their neighbours' counts and shares take in part of that weight.", "The d shell of La is wide enough to take in part of the neighbours' states, so its weight in the filled states can be too high.", "The f shell of La is empty in the free atom, so its count is mixed in from other states, and its weight in the filled states depends much on the projection.", "The remaining notes are on the crystal's structure and ground state.", "In our tests on compounds of Rh, Ir, Pd, Pt or Au with oxygen or a halogen, the gap in r²SCAN was typically 30 to 50% narrower than HSE06's, which may itself be too wide."], "structure": {"cell": {"a": 8.23, "c": 5.162}, "sites": [["La", "3e", 0.4221, 0, 0], ["Pd", "1a", 0, 0, 0], ["Ga", "2d", "1/3", "2/3", 0.4696], ["Ga", "3f", 0.7586, 0, 0.5], ["O", "2d", "1/3", "2/3", 0.8193], ["O", "6g", 0.0814, 0.2206, 0.7615], ["O", "6g", 0.1475, 0.6905, 0.305]], "relaxed_in": "r²SCAN", "starting_structure": "a guess, made by putting other elements into another crystal's structure, and relaxing or resizing it with learned potentials"}, "values": {"filled_shells": {"La 5d": {"electrons_per_atom": 1.0, "centre_eV": -2.69, "lower_mark_eV": -4.9, "upper_mark_eV": -1.2}, "La 4f": {"electrons_per_atom": 0.2, "centre_eV": -1.89, "lower_mark_eV": -4.2, "upper_mark_eV": -0.8}, "Pd 4d": {"electrons_per_atom": 7.9, "centre_eV": -3.31, "lower_mark_eV": -5.5, "upper_mark_eV": -0.2}, "Ga 4s": {"electrons_per_atom": 0.5, "centre_eV": -5.51, "lower_mark_eV": -7.3, "upper_mark_eV": -3.3}, "Ga 4p": {"electrons_per_atom": 0.7, "centre_eV": -3.38, "lower_mark_eV": -5.1, "upper_mark_eV": -1.7}, "O 2p": {"electrons_per_atom": 4.9, "centre_eV": -2.32, "lower_mark_eV": -5.0, "upper_mark_eV": -0.8}}, "shares_within_0.3_eV_of_the_valence_band_top_percent": {"O 2p": 67, "Pd 4d": 27, "La 5d": 1, "Ga 4p": 1, "Ga 4s": 1, "La 4f": 1, "the rest": 3}, "shares_within_0.3_eV_of_the_conduction_band_bottom_percent": {"O 2p": 44, "Pd 4d": 41, "La 5d": 3, "Ga 4p": 2, "La 4f": 1, "the rest": 8}, "shares_of_the_highest_filled_state_percent": {"O 2p": 68, "Pd 4d": 26, "La 5d": 2, "Ga 4p": 1, "the rest": 2}, "shares_of_the_lowest_empty_state_percent": {"Pd 4d": 42, "O 2p": 42, "Ga 4p": 4, "La 5d": 3, "La 4f": 1, "the rest": 9}}, "ground_state": {"method": "r²SCAN", "program": "our DFT code", "energy_above_hull_meV_per_atom": 0, "magnetic_order": "none"}, "run_times": {"this_property": ["Our DFT code, r²SCAN single point with density of states (23 atoms, 80 k-points, 704-point k-mesh for the density of states): 52 s on 16 vCPUs (AMD EPYC)."]}}